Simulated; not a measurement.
{"formula": "SrLaPd4Si4", "space_group": "P4/mmm", "property": "orbital make-up of the electronic states", "method": {"name": "r²SCAN, with Löwdin's projections of the states", "program": "our DFT code", "known_error": "In our tests on 61 crystals, our DFT code and VASP agreed within 0.05 eV on a centre and 1 point on a share nine times in ten, but another choice of orbitals often changes a share by 10 to 60% of itself, and typically moves a centre by 0.1 eV, or by 0.3 for an early metal's d and 0.7 for a metal's p."}, "notes": ["Our DFT code projects the states on free atoms' orbitals, made orthogonal by Löwdin's method, and our own script averages over energy, so counts and shares are approximate.", "A shell's centre is the mean energy of the middle 80% of its filled states, over all its element's atoms, and its marks are the means around their 10% and 90% points. Its count includes its share of the bonds, so a formally empty shell has one too.", "Energies are from the Fermi level, and states are counted down to −12 eV, or −17 for La 5d and Si 3p. A shell may have gaps between its marks, so its centre is a mean and needn't be a level. Weight in a distant band can pull a mark far out, and the centre too.", "Densities of states are of both spins, and are converged to about 5%, except beside narrow peaks and in dips. Those at the Fermi level are averaged over about 0.1 eV, so beside a steep edge they take in its tail.", "The rest of the states lies in shells that aren't named, such as most elements' outer s, or in no orbital, as between the atoms. Most metals' empty p shells aren't projected on, so their neighbours' counts and shares take in part of that weight.", "The empty d shell of Sr is projected on for the shares, and not for the counts.", "The d shells of Sr and La are wide enough to take in part of the neighbours' states, so their weight in the filled states and at the Fermi level can be too high.", "The f shell of La is empty in the free atom, so its count is mixed in from other states, and its weight in the filled states and at the Fermi level depends much on the projection."], "values": {"filled_shells": {"La 5d": {"electrons_per_atom": 2.2, "centre_eV": -2.58, "lower_mark_eV": -7.7, "upper_mark_eV": -0.3}, "La 4f": {"electrons_per_atom": 0.2, "centre_eV": -2.42, "lower_mark_eV": -5.8, "upper_mark_eV": -0.3}, "Pd 4d": {"electrons_per_atom": 9.3, "centre_eV": -3.72, "lower_mark_eV": -5.3, "upper_mark_eV": -1.9}, "Si 3p": {"electrons_per_atom": 3.0, "centre_eV": -3.24, "lower_mark_eV": -6.2, "upper_mark_eV": -0.5}}, "states_at_the_fermi_level_per_eV_per_atom": 0.53, "mean_states_per_eV_per_atom_in_ranges_from_the_fermi_level": {"−1.5 to 0 eV": 0.6, "−0.3 to 0 eV": 0.49, "0 to 0.3 eV": 0.5, "0 to 1.5 eV": 0.37}, "shares_at_the_fermi_level_percent": {"Si 3p": 36, "Pd 4d": 27, "La 5d": 15, "Sr 4d": 11, "La 4f": 1, "the rest": 10}, "states_at_the_fermi_level_per_eV_per_atom_of_its_element": {"Sr 4d": 0.6, "La 5d": 0.78, "La 4f": 0.076, "Pd 4d": 0.35, "Si 3p": 0.47}}, "structure": {"cell": {"a": 4.304, "c": 9.927}, "sites": [["Sr", "1a", 0, 0, 0], ["La", "1d", 0.5, 0.5, 0.5], ["Pd", "4i", 0, 0.5, 0.2501], ["Si", "2g", 0, 0, 0.3777], ["Si", "2h", 0.5, 0.5, 0.1266]], "relaxed_in": "r²SCAN", "starting_structure": "a guess, made by putting other elements into another crystal's structure, and relaxing or resizing it with learned potentials"}, "ground_state": {"method": "r²SCAN", "program": "our DFT code", "energy_above_hull_meV_per_atom": 3, "magnetic_order": "none"}, "notes_on_the_results": {"notes": ["Within 1.5 eV of the Fermi level the density of states, per eV and atom and averaged over about 0.1 eV, is highest (0.77) at −0.45 eV. It stays above half of that from −1.48 to +0.47 eV. Within 1.5 eV of the Fermi level it is lowest (0.27) at the upper end of that range."]}, "run_times": {"this_property": ["Our DFT code, r²SCAN single point with density of states, 2 runs (10 atoms, 256 k-points, 1,575-point k-mesh for the density of states): 15 to 16 s each on 16 vCPUs (AMD EPYC).", "Of these, the runs added for the analysis of the shells (methods run: r²SCAN) used 4.3 vCPU-minutes.", "Of these, the runs added for the analysis of the Fermi level (methods run: r²SCAN) used 4.0 vCPU-minutes.", "A calculation may also rest on runs that weren't added for it."]}}